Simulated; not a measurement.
{"property": "local vibrational modes of a defect", "host": "diamond", "formula": "C", "defect": "B on a site of C paired with B on a site of C", "symbol": "B_C–B_C", "charge": "0", "space_group_of_the_host": "Fd-3m", "series": ["Local modes of B on a site of C paired with another defect, in diamond", "Local modes of B_C–B_C in diamond, by charge", "Local modes of B_C–B_C(0) across hosts"], "method": "Every value is calculated by DFT, and not measured, in the plane-wave PAW program VASP 6.6.1, and is in the meta-GGA r²SCAN unless it's under another method's name. The cell has 96 sites, on the lattice of r²SCAN in our DFT code, with one mean-value k-point, a cutoff of 500 eV and the PAW files B_GW and C_GW_new. Each run began with a rough one in PBEsol. The form and spin that it starts from were the lowest at this charge in HSE06, in a search of many sites, shapes and spins in our DFT code, on an earlier build, in which this charge is stable for some Fermi levels. That leaves out states whose carrier spreads into the host's bands. Such a search misses a lower form in about 4% of cases. r²SCAN relaxed that start, and moved each light atom (B#2 and B#1) by ±0.02 Å along three axes. The other force constants began as the perfect supercell's in r²SCAN, with guessed springs for new bonds. Those that a local mode needs were then calculated, by further moves along it, until at least 95% of it lay along calculated moves. That analysis is by our own code. To compare methods, the screened hybrid HSE06 and the GGAs PBEsol and RPBE were each set to relax the defect in that cell, and to move one light atom there along its stiffest axis. All keep that one lattice. Each method's own would change its values. There is no dispersion term, spin–orbit coupling, temperature or zero-point expansion of the lattice.", "lab_check": "For modes of heavier atoms, r²SCAN passed a check against 45 measured lines in semiconductors, with none in an oxide. It found no mode for one. Its harmonic values of the rest were 2.0% off on average and 9% at worst, and its changes between defects in one host were 8% off, with the right sign in 269 of the 270 that were over 3%. HSE06 was about 2% off, and PBEsol and RPBE 3 to 4% too low. Over both H and heavier atoms, 45 isotope shifts were 4.6% off. Most of the measured lines were read in abstracts, reviews and tables, and no mode in a gap of the host's bands was among them.", "known_error": "In 95 defects in oxides, nitrides and other crystals with wide gaps, a cell of about twice this size changed local modes by 0.5% on average and 2.6% at most, but for one that relaxed otherwise. A 2×2×2 k-mesh changed those of about 120 defects by 0.2% on average and 3% at most. Harder PAW files at 950 eV changed 115 defects' modes by 0.5% on average and 7% at most. Moving every atom changed three defects' by at most 0.2%. A mode near a band's edge can count as local in one cell and not in another, and one can be missed if it's weakly localised, above all in a gap, or if it lies mostly on a displaced neighbour. Under 1,000 cm⁻¹ HSE06's values, which come from its forces, are now and then rough. ", "definitions": "A local mode here lies outside the perfect crystal's phonon bands (over 1% above their top, or in a gap and 2.5% clear of them), and has at least 30% of its kinetic energy on the light atoms and their neighbours. The defect's other atoms may have modes of their own, which are given apart, and only where they were calculated and lie over 2% above the bands. The point group is that of the atoms within about 3 Å of the defect, to 0.05 Å. Modes that it makes degenerate are given as one, at their mean, since the cell's shape and its k-points can split them, and can lower the point group too. Wavenumbers are harmonic unless they're called anharmonic, and are for each element's commonest isotope. Whether a mode shows in infrared absorption or Raman scattering isn't calculated. A light atom's force constants and own wavenumbers are with every other atom held, along its three principal axes, and aren't lines of a spectrum. Its quartiles are those of the wavenumbers among which its kinetic energy along that axis is shared once all atoms move. Inside the host's bands these are rough, since they rest mostly on the perfect crystal's force constants, and are no sharp lines. A small v is a vacancy.", "structure_in_r²SCAN": {"shape": "One B lies on a 4-fold site of C, with 3 C at 1.53 to 1.54 Å and 1 B at 1.94 Å. One B lies on a 4-fold site of C, with 3 C at 1.53 to 1.54 Å and 1 B at 1.94 Å. Those two atoms are 1.94 Å apart.", "point_group": "D3d", "atoms_Å": {"B#1": "0.000 0.000 0.000", "B#2": "-1.126 -1.125 -1.115", "C#3": "0.789 0.788 -1.047", "C#4": "-1.915 -1.912 -0.068", "C#5": "0.783 -1.058 0.785", "C#6": "-1.909 -0.067 -1.900", "C#7": "-1.062 0.784 0.785", "C#8": "-0.064 -1.908 -1.900"}, "largest_force_left_eV/Å": 0.008}, "electrons_in_r²SCAN": {"net_spin_μB": 0, "least_gap_within_one_spin_at_the_k_point_eV": 1.65, "energies_of_other_net_spins_above_it_unrelaxed_eV": {"2 μB": 1.42}}, "top_of_the_host's_phonon_bands_in_r²SCAN": "1349 cm⁻¹, from the force constants of a perfect cell of 216 sites.", "local_modes": "In r²SCAN none was found about B#2 and B#1, whose motion is shared among the host's own modes, or only weakly localised.", "light_atoms_in_r²SCAN": [{"atom": "B#2", "neighbours_Å": {"C#4": 1.529, "C#6": 1.532, "C#8": 1.536, "B#1": 1.943}, "principal_axes": [{"axis": "0.33 0.53 -0.78", "force_constant_eV/Å²": 44.1, "own_wavenumber_cm⁻¹": 1043, "quartiles_cm⁻¹": [690, 1070, 1330]}, {"axis": "0.78 -0.62 -0.10", "force_constant_eV/Å²": 43.0, "own_wavenumber_cm⁻¹": 1031, "quartiles_cm⁻¹": [670, 1060, 1300]}, {"axis": "-0.54 -0.58 -0.61", "force_constant_eV/Å²": 16.9, "own_wavenumber_cm⁻¹": 645, "quartiles_cm⁻¹": [540, 620, 670]}]}, {"atom": "B#1", "neighbours_Å": {"C#3": 1.529, "C#5": 1.532, "C#7": 1.536, "B#2": 1.943}, "principal_axes": [{"axis": "0.33 0.53 -0.78", "force_constant_eV/Å²": 44.1, "own_wavenumber_cm⁻¹": 1043, "quartiles_cm⁻¹": [690, 1070, 1330]}, {"axis": "0.78 -0.62 -0.09", "force_constant_eV/Å²": 43.0, "own_wavenumber_cm⁻¹": 1031, "quartiles_cm⁻¹": [670, 1060, 1300]}, {"axis": "-0.54 -0.58 -0.61", "force_constant_eV/Å²": 16.9, "own_wavenumber_cm⁻¹": 645, "quartiles_cm⁻¹": [540, 620, 670]}]}], "own_wavenumber_of_B#1_along_its_stiffest_axis": {"by_method_cm⁻¹": {"r²SCAN": 1043, "HSE06": 1054, "PBEsol": 1024, "RPBE": 1032}, "methods'_range_as_%_of_their_mean": 3.0}, "bonds_by_method_Å": {"mean from B#2 to C#4, C#6 and C#8": {"r²SCAN": 1.532, "HSE06": 1.532, "PBEsol": 1.539, "RPBE": 1.537}, "mean from B#1 to C#3, C#5 and C#7": {"r²SCAN": 1.532, "HSE06": 1.532, "PBEsol": 1.539, "RPBE": 1.537}}, "host_crystal": {"primitive_cell_Å": ["0.0000 1.7799 -1.7799", "-1.7799 -1.7799 0.0000", "0.0000 1.7799 1.7799"], "supercell_matrices": {"96 sites": [[2, 4, 4], [0, 4, 1], [-2, 0, 3]]}}, "run_times": ["r²SCAN relaxation, force constants and local modes, in VASP, in the small cell (96 atoms): 794 s on 16 vCPUs (AMD EPYC).", "HSE06 relaxation and displacements, in VASP, in the small cell (96 atoms): 723 s on 16 vCPUs (Intel Xeon).", "PBEsol relaxation and displacements, in VASP, in the small cell (96 atoms): 196 s on 16 vCPUs (Intel Xeon).", "RPBE relaxation and displacements, in VASP, in the small cell (96 atoms): 115 s on 16 vCPUs (AMD EPYC).", "r²SCAN single point at another spin, in VASP, in the small cell (96 atoms): 71 s on 16 vCPUs (Intel Xeon)."]}